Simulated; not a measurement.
{"formula": "CaLa2Se4", "space_group": "Fd-3m", "property": "Bader charges", "method": {"name": "r²SCAN+rVV10, with Bader's analysis of the density", "program": "our DFT code", "known_error": "In our tests on over 100 crystals, our DFT code's and VASP's mean charges of an element differed by 0.01 e in the median, and by about 0.3 e at most, in perchlorates, where our DFT code's match a calculation with all the electrons."}, "notes": ["A Bader charge is not an oxidation state: in a salt it's usually smaller, and in an alloy it also counts how the atoms share the space.", "Our own script averages the atoms' charges, and gives any maximum of the density on a bond between two like atoms of a non-metal or metalloid to those atoms.", "The remaining notes are on the crystal's structure and ground state.", "The gap in r²SCAN+rVV10 is typically 20 to 30% too narrow, by our tests."], "caution": "The crystal's structure or ground state is in some doubt; see the notes after the results.", "structure": {"origin_choice": 2, "cell": {"a": 12.397}, "sites": [["La", "16c", 0, 0, 0], ["Ca", "8b", 0.375, 0.375, 0.375], ["Se", "32e", 0.2423, 0.2423, 0.2423]], "relaxed_in": "r²SCAN+rVV10", "starting_structure": "a guess, made by putting other elements into a known structure and scaling its cell"}, "values": {"mean_charges_e": {"Ca": 1.54, "La": 1.87, "Se": -1.32}, "mean_basin_volumes_Å3": {"La": 22.2, "Ca": 16.9, "Se": 43.9}}, "ground_state": {"method": "r²SCAN+rVV10", "program": "our DFT code", "energy_above_hull_meV_per_atom": 149, "magnetic_order": "none"}, "notes_on_the_results": {"notes": ["The remaining notes are on the crystal's structure and ground state.", "Another structure of this formula, one built by analogy with a form of SrLa₂Se₄, in space group I-42d, lies 143 meV per atom below the crystal."]}, "run_times": {"this_property": ["Our DFT code, r²SCAN+rVV10 single point with Bader charges (14 atoms, 5×5×5 k-mesh): 42 s on 4 vCPUs (Intel Xeon)."]}}